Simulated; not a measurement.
{"property": "nucleation of a metal on a surface: a small cluster, flat against heaped", "metal": "Mn", "atoms": 3, "substrate": "bare RuAl(110)", "series": ["Mn clusters on bare RuAl(110), by the number of atoms", "Clusters of 3 atoms on bare RuAl(110), by the metal", "Clusters of 3 Mn atoms, by the substrate"], "slab": "The slab was cut from the bulk crystal, with 4 atomic layers. The lowest 2 are held at the bulk's places. Its cell has 64 atoms. In r²SCAN+rVV10 this slab is slightly lower with weak magnetic moments, which may be an artefact of the functional.", "method": "Plane-wave PAW DFT, with a dipole correction, a 3×3 k-mesh and 0.15 eV of Gaussian smearing, from which the energies are extrapolated to none. PBEsol (cutoff 420 eV) chose the structures. r²SCAN+rVV10 (510 eV) and RPBE (420 eV) relaxed those again wherever they give a value, with no wider search. All are on r²SCAN+rVV10's lattice. In the DFT code each final energy had a search for lower electronic states with collinear spins, which doesn't try every magnetic order. There is no spin–orbit, zero-point or thermal term, and no vibrations were calculated. The free atom is in each method's lowest state, which needn't be the real atom's.", "search": "The learned potentials PET-MAD-S v1.6.0 and PET-OMat-S v1.0.0 (with D3) and a third one relaxed 370 random, grown and altered starts, and any that split or came within 4.3 Å of its periodic image was dropped. PBEsol at 420 eV on a 2×2 k-mesh shifted off Γ began to relax 12 of their low structures, and went on with 6, of which 1 had the full settings. A potential also chose some of the relaxations' steps, but every structure here ends on DFT's own forces (at most 0.06 eV/Å, or 0.08 in the other relaxed methods).", "definitions": "A cluster is heaped if an atom sits on top of others, or stands over 1.2 Å above one and clearly further from the slab, so an upright one counts. Any other is called flat, and can be tilted, puckered or even three-dimensional. Either may be a saddle. One under which a bond of the slab has parted counts apart, as reacted. Reactions, alloying and defects weren't searched for. But for their difference, the energies are of the lower of flat and heaped, and a positive binding is a gain.", "known_errors": "This method missed our own marks against measurements. In r²SCAN+rVV10, dimers' binding on metals had a median error of 47% (0.09 eV; always guessing the measured median gives 34%), too strong in 6 of 14, with the right sign in 10 of 11 changes over 0.1 eV. Lone atoms' binding, nearly all on metals, had a median error of 26% (0.53 eV; always guessing the measured median gives 15%), too strong in 21 of 26, with the right sign in 48 of 62 changes over 0.1 eV. Whether the flat cluster of six is the lower gave the observed wetting in 50 of 59 pairs, and wrongly said 'wets' in 9 and 'does not wet' in 0, while guessing that metals alone are wetted gets 50. No nitride, silica or passivated face was among these. A search of twice the effort from another seed, on 25 random pairs of this sort, ended over 0.1 eV lower for 8 of 129 structures and as much higher for 1 (by at most 1.2 eV, or 11% of that one's binding against free atoms). It found 6 forms that the first hadn't, and missed 3. With a denser mesh (and a metal one layer thicker) or a wider sheet, the binding per atom of 12 clusters of four against free atoms moved by at most 0.09 eV (2%). Heaped less flat moved by at most 0.11 eV (10% of its mean size), but for one case whose new search missed the lowest heap, by 2.0 eV.", "doubts": ["Some of these results are doubtful; see the notes after them."], "energies_eV": {"binding per atom, against lone adatoms": {"PBEsol": 0.08, "r²SCAN+rVV10": 0.14, "RPBE": 0.09}, "binding of the last atom, against a lone adatom": {"PBEsol": 0.12, "r²SCAN+rVV10": 0.18, "RPBE": 0.15}, "binding per atom, against free atoms": {"PBEsol": 3.97, "r²SCAN+rVV10": 3.63, "RPBE": 3.05}}, "agreement_on_the_sign": {"binding per atom, against lone adatoms": "all 3 methods agree"}, "forms_not_found": {"heaped": "Of the heaped structures that PBEsol followed, 3 became flat."}, "structures_in_PBEsol": {"surface_cell_ang": [[11.91, 0.0], [-5.95, 8.42]], "flat": {"shape": "a line", "raised_atoms": 0, "distances_between_neighbours_ang": [2.98, 2.98], "each_atom's_nearest_in_the_slab_ang": ["Ru 2.43, Ru 2.43", "Ru 2.40, Ru 2.44", "Ru 2.40, Ru 2.44"], "heights_over_the_clean_slab's_highest_atom_but_H_ang": [1.95, 1.89, 1.89], "largest_move_of_a_slab_atom_but_H_ang": 0.07, "bader_charge_e": 0.9, "atoms'_Hirshfeld_moments_muB": [4.1, -4.1, -4.1], "moment_of_the_cell_muB": -4.1, "work_function_eV": 3.84, "binding_within_the_cluster_lifted_off_and_frozen_eV": 1.67, "binding_of_that_frozen_cluster_to_the_slab_eV": 10.23, "distance_to_its_periodic_image_ang": 5.9, "atoms_from_its_middle_ang": ["Mn 0.00 0.00 0.04", "Mn -2.98 0.00 -0.02", "Mn 2.98 0.00 -0.02"], "nearest_slab_atoms_ang": ["Ru -1.48 0.00 -1.89", "Ru 1.48 0.00 -1.89", "Ru -4.53 0.00 -1.91", "Ru 4.53 0.00 -1.91", "Al 3.00 2.11 -1.89", "Al -3.00 -2.11 -1.89", "Al 3.00 -2.11 -1.89", "Al -3.00 2.11 -1.89", "Al 0.00 2.13 -1.90", "Al 0.00 -2.13 -1.90"]}}, "lone_adatom": {"binding_against_the_free_atom_eV": {"PBEsol": 3.89, "r²SCAN+rVV10": 3.49, "RPBE": 2.96}, "in_PBEsol": {"each_atom's_nearest_in_the_slab_ang": ["Ru 2.37, Ru 2.37"], "heights_over_the_clean_slab's_highest_atom_but_H_ang": [1.83], "largest_move_of_a_slab_atom_but_H_ang": 0.04, "bader_charge_e": 0.31, "atoms'_Hirshfeld_moments_muB": [3.9], "moment_of_the_cell_muB": 3.5, "work_function_eV": 4.34}}, "free_atom's_unpaired_electrons": {"PBEsol": 5.0, "r²SCAN+rVV10": 5.0, "RPBE": 5.0}, "clean_slab_in_PBEsol": {"work_function_eV": 4.78}, "other_runs": "Those of the lone adatom, the clean slab and the other references are in this pair's record of two atoms, and each smaller cluster's in its own.", "notes_on_the_results": {"doubts": ["The program questioned the state or energy of the lone adatom in r²SCAN+rVV10 (lower_energy_magnetic_state), the flat cluster of 2 in r²SCAN+rVV10 (lower_energy_magnetic_state), the flat cluster in r²SCAN+rVV10 (unconfirmed_state) and the clean slab in r²SCAN+rVV10 (lower_energy_magnetic_state).", "The clean slab is magnetic in r²SCAN+rVV10, which may be an artefact, and the energies there include whatever of that magnetism the metal quenches."]}, "run_times": ["relaxations with a learned potential, and not DFT, 3 runs (67 atoms): 1 to 15 s each on one shared H100.", "search for a cluster's structures on the learned potential PET-MAD-S v1.6.0 (67 atoms): 316 s on 8 vCPUs (AMD EPYC).", "search for a cluster's structures on the learned potential PET-OMat-S v1.0.0 (67 atoms): 254 s on 8 vCPUs (AMD EPYC).", "PBEsol points of a first look at a cluster, in the DFT code, 6 runs (67 atoms): 12 to 16 s each on one H100.", "PBEsol points of a first look at a cluster (first steps chosen on PET-MAD-S v1.6.0, corrected to them), in the DFT code, 4 runs (67 atoms): 21 to 27 s each on one H100.", "PBEsol points of a first look at a cluster (first steps chosen on PET-OMat-S v1.0.0, corrected to them), in the DFT code, 2 runs (67 atoms): 18 to 24 s each on one H100.", "PBEsol points that relax a cluster, in the DFT code, 4 runs (67 atoms): 12 to 40 s each on one H100.", "PBEsol points that relax a cluster (first steps chosen on PET-MAD-S v1.6.0, corrected to them), in the DFT code (67 atoms): 36 s on one H100.", "PBEsol points that relax a cluster, with the search for lower states (first steps chosen on PET-OMat-S v1.0.0, corrected to them), in the DFT code (67 atoms): 35 s on one H100.", "r²SCAN+rVV10 points that relax a cluster, with the search for lower states (first steps chosen on PET-OMat-S v1.0.0, corrected to them), in the DFT code (67 atoms): 59 s on one H100.", "RPBE points that relax a cluster, with the search for lower states (first steps chosen on PET-OMat-S v1.0.0, corrected to them), in the DFT code (67 atoms): 39 s on one H100.", "PBEsol single points of a cluster lifted off its slab, with the search for lower states, in the DFT code (3 atoms): 18 s on one H100."]}